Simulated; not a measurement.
{"series": "Adsorption of NHx on fluorinated β-Ga₂O₃(010), with 2.9 terminal F and 8.7 bridging F per nm²", "what_changes": "the number of H", "about": "These values are gathered from the members' own records, and the series may have further members that aren't given here. A pair of members is compared in the methods that have both. The methods disagree on it if two put it in opposite orders, each by more than any stated margin, and it's otherwise too close to tell if one is within that margin. Signs are counted likewise. A percentage is null where the mean size is within the margin. Agreement between methods doesn't show that they're right.", "quantities": [{"quantity": "adsorption energy, in eV", "methods_and_checks": ["Plane-wave PAW DFT, with one adsorbate in a periodic slab's cell. A learned potential proposed the poses, r²SCAN+rVV10 relaxed the best, and the other functionals took its lowest structure, which they relaxed again on metals and left as it was elsewhere, so another form may be lower in them. Each value is for the lowest structure found in which the adsorbate stays whole, counted from the clean slab and the free adsorbate, and is negative for binding. A member that reacted in every start, or in effect in its lowest structure, is missing. Reactions weren't searched for and no barrier was calculated, so a member with no remark on a lower product may be only metastable too. Members can also differ in their cell, as each one's coverage shows, and unlike surfaces in their slab's thickness and in how fully they're ended."], "members": [{"member": "N", "note": "0.7 per nm²; N bonded to the surface's Ga at 1.90 Å, with 1 Ga–O and 1 Ga–F bonds of the slab opened, reaching below the outermost atoms; counted from a metastable form of the clean slab; its class is unchecked against measurements", "r²SCAN+rVV10": -1.18, "rev-vdW-DF2": -1.54, "RPBE-D3": -1.34, "HSE06-D3": -1.2, "ωB97M-V": -0.96}, {"member": "NH2", "note": "0.7 per nm²; N bonded to the surface's Ga at 1.96 Å, hydrogen-bonded; counted from a metastable form of the clean slab; its class is unchecked against measurements", "r²SCAN+rVV10": -1.82, "rev-vdW-DF2": -1.63, "RPBE-D3": -1.42, "HSE06-D3": -1.73, "ωB97M-V": -1.72}, {"member": "NH3", "note": "0.7 per nm²; N bonded to the surface's Ga at 1.97 Å, hydrogen-bonded, with 1 Ga–F bond of the slab opened; counted from a metastable form of the clean slab; its class is unchecked against measurements", "r²SCAN+rVV10": -2.2, "rev-vdW-DF2": -1.99, "RPBE-D3": -1.8, "HSE06-D3": -2.16, "ωB97M-V": -2.12}], "agreement": {"margin": 0.05, "all methods": {"on_each_member's_sign": {"agree": 3, "disagree": 0}, "on_each_pair's_order": {"agree": 3, "disagree": 0}}, "rev-vdW-DF2 against r²SCAN+rVV10": {"on_each_member's_sign": {"agree": 3, "disagree": 0}, "on_each_pair's_order": {"agree": 3, "disagree": 0}, "mean_difference": 0.0133, "mean_absolute_difference_as_percent_of_the_mean_size": 14.6, "mean_absolute_difference_in_changes_between_members_as_percent_of_their_mean_size": 55.9}, "RPBE-D3 against r²SCAN+rVV10": {"on_each_member's_sign": {"agree": 3, "disagree": 0}, "on_each_pair's_order": {"agree": 3, "disagree": 0}, "mean_difference": 0.213, "mean_absolute_difference_as_percent_of_the_mean_size": 18.5, "mean_absolute_difference_in_changes_between_members_as_percent_of_their_mean_size": 54.9}, "HSE06-D3 against r²SCAN+rVV10": {"on_each_member's_sign": {"agree": 3, "disagree": 0}, "on_each_pair's_order": {"agree": 3, "disagree": 0}, "mean_difference": 0.0367, "mean_absolute_difference_as_percent_of_the_mean_size": 2.9, "mean_absolute_difference_in_changes_between_members_as_percent_of_their_mean_size": 10.8}, "ωB97M-V against r²SCAN+rVV10": {"on_each_member's_sign": {"agree": 3, "disagree": 0}, "on_each_pair's_order": {"agree": 3, "disagree": 0}, "mean_difference": 0.133, "mean_absolute_difference_as_percent_of_the_mean_size": 7.7, "mean_absolute_difference_in_changes_between_members_as_percent_of_their_mean_size": 13.7}}}]}